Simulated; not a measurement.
{"formula": "Sc3PdCu2", "space_group": "P-3m1", "property": "orbital make-up of the electronic states", "method": {"name": "r²SCAN, with Löwdin's projections of the states", "program": "our DFT code", "known_error": "In our tests on 61 crystals, our DFT code and VASP agreed within 0.05 eV on a centre and 1 point on a share nine times in ten, but another choice of orbitals often changes a share by 10 to 60% of itself, and typically moves a centre by 0.1 eV, or by 0.3 for an early metal's d and 0.7 for a metal's p."}, "notes": ["Our DFT code projects the states on free atoms' orbitals, made orthogonal by Löwdin's method, and our own script averages over energy, so counts and shares are approximate.", "A shell's centre is the mean energy of the middle 80% of its filled states, over all its element's atoms, and its marks are the means around their 10% and 90% points. Its count includes its share of the bonds, so a formally empty shell has one too.", "Energies are from the Fermi level, and states are counted down to −12 eV, or −17 for Sc 3d. A shell may have gaps between its marks, so its centre is a mean and needn't be a level. Weight in a distant band can pull a mark far out, and the centre too.", "Densities of states are of both spins, and are converged to about 5%, except beside narrow peaks and in dips. Those at the Fermi level are averaged over about 0.1 eV, so beside a steep edge they take in its tail.", "The rest of the states lies in shells that aren't named, such as most elements' outer s, or in no orbital, as between the atoms. Most metals' empty p shells aren't projected on, so their neighbours' counts and shares take in part of that weight.", "The d shell of Sc is wide enough to take in part of the neighbours' states, so its weight in the filled states and at the Fermi level can be too high."], "structure": {"cell": {"a": 4.606, "c": 11.294}, "sites": [["Sc", "2c", 0, 0, 0.2474], ["Sc", "2d", "1/3", "2/3", 0.0815], ["Sc", "2d", "1/3", "2/3", 0.5839], ["Pd", "2d", "1/3", "2/3", 0.3338], ["Cu", "1a", 0, 0, 0], ["Cu", "1b", 0, 0, 0.5], ["Cu", "2d", "1/3", "2/3", 0.8368]], "relaxed_in": "r²SCAN", "starting_structure": "a guess, made by putting other elements into another crystal's structure, and relaxing or resizing it with learned potentials"}, "values": {"filled_shells": {"Sc 3d": {"electrons_per_atom": 1.9, "centre_eV": -2.05, "lower_mark_eV": -4.3, "upper_mark_eV": -0.2}, "Pd 4d": {"electrons_per_atom": 9.3, "centre_eV": -3.78, "lower_mark_eV": -4.4, "upper_mark_eV": -2.7}, "Cu 3d": {"electrons_per_atom": 9.7, "centre_eV": -3.3, "lower_mark_eV": -3.9, "upper_mark_eV": -2.7}}, "states_at_the_fermi_level_per_eV_per_atom": 0.64, "mean_states_per_eV_per_atom_in_ranges_from_the_fermi_level": {"−1.5 to 0 eV": 0.53, "−0.3 to 0 eV": 0.69, "0 to 0.3 eV": 0.64, "0 to 1.5 eV": 0.95}, "shares_at_the_fermi_level_percent": {"Sc 3d": 59, "Cu 3d": 6, "Pd 4d": 4, "the rest": 31}, "states_at_the_fermi_level_per_eV_per_atom_of_its_element": {"Sc 3d": 0.75, "Pd 4d": 0.17, "Cu 3d": 0.11}}, "ground_state": {"method": "r²SCAN", "program": "our DFT code", "energy_above_hull_meV_per_atom": 3, "magnetic_order": "none"}, "notes_on_the_results": {"notes": ["Within 1.5 eV of the Fermi level the density of states, per eV and atom and averaged over about 0.1 eV, is highest (1.66) at +0.95 eV. It stays above half of that from +0.43 to +1.08 eV. Within 1.5 eV of the Fermi level it is lowest (0.30) at −1.35 eV."]}, "run_times": {"this_property": ["Our DFT code, r²SCAN single point with density of states (12 atoms, 324 k-points, 1,734-point k-mesh for the density of states): 29 s on 16 vCPUs (AMD EPYC)."]}}